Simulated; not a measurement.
{"material": "F-43m AlP(110) on F-43m InSb(110)", "family": "junctions of semiconductors and insulators", "design": {"substrate": "InSb", "film": "AlP", "fit": 1}, "method": "One abrupt interface between two stoichiometric slabs in vacuum, at 0 K, with the film strained to the substrate. Indices are on the axes of each space group's standard setting. Each crystal was relaxed beforehand in r²SCAN+rVV10 in VASP. The learned potential PET-MAD ranked its faces and endings, and with D3 chose the arrangement, and but for magnetic metals and some other magnets set the film's thinning and inner displacements and each slab's far face, which DFT holds as they are. r²SCAN+rVV10 in our DFT code (PAW, 480 eV, dipole correction) relaxed up to 6 Å on each side of the interface, and the same atoms of each slab alone, for up to three pairs of endings. The values are those of the pair with the highest work of separation less the cost of its two cuts, which is the potential's less what the bare slabs gain in DFT. Band edges are those of the unstrained bulk crystals in HSE06, plus any spin–orbit shift from r²SCAN in VASP, lined up by the atoms' potentials in each slab's middle, and followed to the interface along any field there.", "check_against_measurements": {"summary": "The valence offsets were compared with published measurements on 103 pairs, whatever face was measured, and the conduction offsets on 40, many of them derived from measured gaps. They were 0.91 and 0.93 eV off (root mean square). Half of the valence offsets were within 0.38 eV, but 19 missed by over 1 eV, and the worst by 3.9 eV. Sorted afterwards, those with a face that is said to be made neutral by a partly filled plane, or with a warning of a field, did no better than predicting no change, and those with a gap of over 6 eV were about 1.2 eV off. The work and the dipole are unchecked. About a fifth of the library was added after this comparison: most of its magnets, ordered alloys and semimetals, every crystal of over 24 atoms, and those with Pr, Nd or a noble gas.", "properties": {"valence offset": {"bar": "missed, with a mean error in a change of 0.92 eV, against a bar of 0.35 and 1.76 for predicting no change", "least_change_taken_as_resolved": "0.95 eV"}, "conduction offset": {"bar": "missed, with a mean error in a change of 0.70 eV, against a bar of 0.35 and 1.42 for predicting no change", "least_change_taken_as_resolved": "0.95 eV"}}}, "known_limit": "Our DFT code often warns that a k-mesh, which is shifted off Γ, lacks the crystal's symmetry. For 107 bulk crystals with that warning, the HSE06 gaps were within 0.1 eV of VASP's. Its effect on the slabs is untested.", "warnings": ["Nothing tests how far the two crystals would react in time, or whether this interface could be grown. Other faces, endings or oxygen contents can give very different values."], "caution": "Some of these results are doubtful; see the notes after them.", "substrate": {"formula": "InSb", "space_group": "F-43m", "lattice_lengths_A": [6.528, 6.528, 6.528], "face": "(110)", "cells_in_the_ending": 1, "outer_planes_before_relaxing": "InSb, InSb at 2.3 Å", "on_the_relaxed_bare_face": "each element's outermost atom lies at a depth of 0.0 Å for Sb and 0.8 Å for In", "hse06_gap_eV": 0.09, "r2scan_rvv10_gap_without_spin_orbit_coupling_eV": 0.09, "spin_orbit_coupling_included": true, "bare_ionisation_energy_eV": 4.61, "bare_electron_affinity_eV": 4.52}, "film": {"formula": "AlP", "space_group": "F-43m", "lattice_lengths_A": [5.464, 5.464, 5.464], "face": "(110)", "cells_in_the_ending": 1, "outer_planes_before_relaxing": "AlP, AlP at 1.9 Å", "on_the_relaxed_bare_face": "each element's outermost atom lies at a depth of 0.0 Å for P and 0.6 Å for Al", "note": "The lattice lengths are the unstrained crystal's, and the bare levels the strained film's.", "hse06_gap_eV": 2.27, "r2scan_rvv10_gap_without_spin_orbit_coupling_eV": 1.86, "spin_orbit_coupling_included": false, "bare_ionisation_energy_eV": 6.14, "bare_electron_affinity_eV": 3.88}, "fit": "3 cells of AlP(110) on 2 of InSb(110), with [1-1-2] along [001], in 60.3 Å² and 100 atoms; the film is strained by −2.5% and −2.5% in the plane and +1.6% along its normal", "values": {"valence_offset_eV": -0.97, "conduction_offset_eV": 1.21, "work_of_separation_J_per_m2": 0.87, "shortest_distance_across_A": 2.52, "interface_dipole_eV": 0.57, "alignment": "straddling (type I), with the lower conduction edge in InSb and the higher valence edge in InSb"}, "standard_errors": {}, "definitions": {"valence_offset_eV": "The film's valence edge less the substrate's.", "conduction_offset_eV": "The film's conduction edge less the substrate's.", "work_of_separation_J_per_m2": "The energy to part the interface into two relaxed slabs, with the film still strained.", "shortest_distance_across_A": "The shortest distance between an atom of the substrate and one of the film.", "interface_dipole_eV": "How far joining raises the film's levels against the substrate's, from where a common vacuum level puts them."}, "search": ["the learned potential PET-MAD, with D3's dispersion, relaxed 32 placings, and has a work of separation of 0.86 J/m² for this one", "InSb ends, before relaxing and in one cell of its face, in InSb, InSb at 2.3 Å", "AlP ends, before relaxing and in one cell of its face, in AlP, AlP at 1.9 Å"], "other_endings": [], "bonding": "shortest distance across 2.52 Å (P–In, the film's atom first); contacts within 1.17 times their covalent radii and 0.7 Å of both atoms' shortest: P–In 3.3 per nm² at 2.52–2.72 Å, P–Sb 1.7 per nm² at 2.58 Å, Al–Sb 3.3 per nm² at 2.62–2.85 Å, Al–In 1.7 per nm² at 2.69 Å", "structure": {"cell_A": [[0.0, 6.528, 0.0], [-9.231, 0.0, 0.0], [0.0, 0.0, 56.0]], "symbols": "In Sb In Sb In Sb In Sb In Sb In Sb In Sb In Sb In Sb In Sb In Sb In Sb In Sb In Sb In Sb In Sb In Sb In Sb In Sb In Sb Al P Al P Al P Al P Al P Al P Al P Al P Al P Al P Al P Al P Al P Al P Al P Al P Al P Al P Al P Al P Al P Al P Al P Al P Al P Al P Al P Al P Al P Al P", "substrate_atoms": 40, "positions_from_the_learned_potential_A": [[-2.31, 3.73, 8.35], [-4.62, 5.1, 7.54], [-4.61, 6.47, 10.04], [-2.3, 1.58, 10.13], [-2.31, 3.26, 12.4], [-4.62, 4.9, 12.4], [-4.62, 0.0, 14.71], [-2.31, 1.63, 14.71], [-2.31, 3.26, 17.02], [-4.62, 4.9, 17.02], [-4.62, 0.0, 19.33], [-2.31, 1.63, 19.33], [-2.31, 3.26, 21.64], [-4.62, 4.9, 21.64], [-4.62, 0.0, 23.94], [-2.31, 1.63, 23.94], [-2.32, 3.22, 26.26], [-4.59, 4.82, 26.17], [-4.44, 5.58, 28.87], [-2.66, 1.23, 28.23], [-6.93, 3.73, 8.35], [-9.23, 5.1, 7.54], [-9.22, 6.47, 10.04], [-6.92, 1.58, 10.13], [-6.92, 3.26, 12.4], [0.0, 4.9, 12.4], [0.0, 0.0, 14.71], [-6.92, 1.63, 14.71], [-6.92, 3.26, 17.02], [0.0, 4.9, 17.02], [0.0, 0.0, 19.33], [-6.92, 1.63, 19.33], [-6.92, 3.26, 21.64], [0.0, 4.9, 21.64], [0.0, 0.0, 23.94], [-6.92, 1.63, 23.94], [-6.95, 3.41, 26.13], [-0.04, 5.01, 26.34], [-9.23, 0.52, 28.41], [-7.58, 2.84, 28.87], [-0.52, 1.22, 47.83], [-8.86, 3.23, 48.46], [-0.28, 4.15, 46.39], [-8.77, 6.36, 46.27], [-0.29, 0.91, 44.32], [-8.78, 3.12, 44.36], [-0.28, 4.15, 42.38], [-8.77, 6.36, 42.38], [-0.28, 0.89, 40.42], [-8.77, 3.09, 40.42], [-0.28, 4.15, 38.45], [-8.77, 6.36, 38.45], [-0.28, 0.89, 36.49], [-8.77, 3.09, 36.49], [-0.3, 4.15, 34.55], [-8.78, 6.35, 34.53], [-0.31, 0.85, 32.55], [-8.81, 3.05, 32.61], [-0.21, 4.07, 30.6], [-8.62, 6.21, 30.7], [-3.6, 5.58, 47.83], [-2.71, 1.05, 48.46], [-3.36, 1.97, 46.39], [-2.61, 4.18, 46.27], [-3.37, 5.26, 44.32], [-2.63, 0.94, 44.36], [-3.36, 1.98, 42.38], [-2.61, 4.18, 42.38], [-3.36, 5.24, 40.42], [-2.61, 0.92, 40.42], [-3.36, 1.98, 38.45], [-2.61, 4.18, 38.45], [-3.36, 5.24, 36.49], [-2.61, 0.92, 36.49], [-3.35, 1.99, 34.51], [-2.61, 4.2, 34.52], [-3.29, 5.27, 32.53], [-2.66, 0.99, 32.48], [-3.4, 2.21, 30.53], [-2.58, 4.36, 30.46], [-6.68, 3.4, 47.83], [-5.79, 5.4, 48.46], [-6.43, 6.32, 46.39], [-5.69, 2.01, 46.27], [-6.45, 3.08, 44.32], [-5.7, 5.29, 44.36], [-6.44, 6.33, 42.38], [-5.69, 2.01, 42.38], [-6.44, 3.07, 40.42], [-5.69, 5.27, 40.42], [-6.44, 6.33, 38.45], [-5.69, 2.01, 38.45], [-6.44, 3.07, 36.49], [-5.69, 5.27, 36.49], [-6.44, 6.34, 34.55], [-5.68, 2.0, 34.54], [-6.48, 3.09, 32.62], [-5.62, 5.24, 32.66], [-6.29, 6.29, 30.7], [-5.81, 2.07, 30.61]], "relaxed_positions_A": [[-2.31, 3.73, 8.35], [-4.62, 5.1, 7.54], [-4.61, 6.47, 10.04], [-2.3, 1.58, 10.13], [-2.31, 3.26, 12.4], [-4.62, 4.9, 12.4], [-4.62, 0.0, 14.71], [-2.31, 1.63, 14.71], [-2.31, 3.26, 17.02], [-4.62, 4.9, 17.02], [-4.62, 0.0, 19.33], [-2.31, 1.63, 19.33], [-2.31, 3.26, 21.64], [-4.62, 4.9, 21.64], [-4.62, 0.0, 23.94], [-2.31, 1.63, 23.94], [-2.32, 3.23, 26.26], [-4.59, 4.83, 26.17], [-4.45, 5.58, 28.88], [-2.66, 1.24, 28.22], [-6.93, 3.73, 8.35], [-9.23, 5.1, 7.54], [-9.22, 6.47, 10.04], [-6.92, 1.58, 10.13], [-6.92, 3.26, 12.4], [0.0, 4.9, 12.4], [0.0, 0.0, 14.71], [-6.92, 1.63, 14.71], [-6.92, 3.26, 17.02], [0.0, 4.9, 17.02], [0.0, 0.0, 19.33], [-6.92, 1.63, 19.33], [-6.92, 3.26, 21.64], [0.0, 4.9, 21.64], [0.0, 0.0, 23.94], [-6.92, 1.63, 23.94], [-6.96, 3.42, 26.11], [-0.04, 5.02, 26.35], [-9.22, 0.54, 28.41], [-7.55, 2.85, 28.88], [-0.52, 1.23, 47.86], [-8.86, 3.23, 48.5], [-0.28, 4.16, 46.42], [-8.77, 6.36, 46.3], [-0.29, 0.91, 44.35], [-8.78, 3.12, 44.39], [-0.28, 4.16, 42.41], [-8.76, 6.36, 42.41], [-0.28, 0.9, 40.45], [-8.76, 3.1, 40.45], [-0.28, 4.16, 38.48], [-8.76, 6.36, 38.48], [-0.28, 0.9, 36.52], [-8.76, 3.1, 36.52], [-0.3, 4.15, 34.57], [-8.78, 6.36, 34.54], [-0.31, 0.84, 32.55], [-8.81, 3.05, 32.62], [-0.22, 4.07, 30.61], [-8.62, 6.2, 30.7], [-3.6, 5.58, 47.86], [-2.71, 1.06, 48.5], [-3.36, 1.98, 46.42], [-2.61, 4.19, 46.3], [-3.37, 5.26, 44.35], [-2.63, 0.95, 44.39], [-3.36, 1.99, 42.41], [-2.61, 4.19, 42.41], [-3.36, 5.25, 40.45], [-2.61, 0.93, 40.45], [-3.36, 1.99, 38.48], [-2.61, 4.19, 38.48], [-3.36, 5.25, 36.52], [-2.61, 0.93, 36.52], [-3.35, 1.99, 34.53], [-2.61, 4.21, 34.54], [-3.29, 5.27, 32.54], [-2.66, 1.0, 32.49], [-3.4, 2.22, 30.54], [-2.58, 4.38, 30.46], [-6.68, 3.41, 47.86], [-5.79, 5.41, 48.5], [-6.43, 6.33, 46.42], [-5.69, 2.01, 46.3], [-6.45, 3.09, 44.35], [-5.7, 5.3, 44.39], [-6.44, 6.34, 42.41], [-5.69, 2.01, 42.41], [-6.44, 3.07, 40.45], [-5.69, 5.28, 40.45], [-6.44, 6.34, 38.48], [-5.69, 2.01, 38.48], [-6.44, 3.07, 36.52], [-5.69, 5.28, 36.52], [-6.44, 6.34, 34.57], [-5.68, 2.01, 34.56], [-6.48, 3.08, 32.63], [-5.62, 5.25, 32.67], [-6.29, 6.29, 30.7], [-5.81, 2.07, 30.62]], "largest_force_eV_per_A": 0.02}, "notes_on_the_results": {"warnings": ["r²SCAN inverts InSb's bands, at least with spin–orbit coupling, so its shifts are those of its p and s levels at Γ, which were told apart once beforehand. Its edges are less sure for that.", "The joined cell has rearranged, moving an atom of Sb in InSb by 1.4 Å, and another search could end elsewhere."]}, "run_times": ["structure search with the learned potential PET-MAD and D3 (100 atoms): 225 s on 16 vCPUs (Intel Xeon).", "r²SCAN+rVV10 potentials and edges of a bulk crystal in our DFT code, 2 runs (2 atoms): 5 to 12 s each on 16 vCPUs (AMD EPYC).", "HSE06 band edges of a bulk crystal in our DFT code, 2 runs (2 atoms): 4 to 6 s each on 16 vCPUs (AMD EPYC).", "r²SCAN+rVV10 relaxation of a slab in our DFT code, 3 runs (40 to 100 atoms): 40 to 129 s each on 16 vCPUs (AMD EPYC, Intel Xeon).", "r²SCAN+rVV10 single point of a slab in our DFT code, 3 runs (40 to 100 atoms): 14 to 58 s each on 16 vCPUs (AMD EPYC)."]}